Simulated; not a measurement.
{"material": "P-3m1 Ge₂As₂Te₅(0001) on P6₃/mmc WS₂(0001)", "family": "junctions of semiconductors and insulators", "design": {"substrate": "WS2", "film": "Ge2As2Te5", "fit": 1}, "method": "One abrupt interface between two stoichiometric slabs in vacuum, at 0 K, with the film strained to the substrate. Each crystal was relaxed beforehand in r²SCAN+rVV10 in VASP. The learned potential PET-MAD ranked its faces and endings, and with D3 chose the arrangement, and but for a ferromagnet set the film's thinning and inner displacements and each slab's far face, which DFT holds as they are. r²SCAN+rVV10 in our DFT code (PAW, 480 eV, dipole correction) relaxed up to 6 Å on each side of the interface, and the same atoms of each slab alone, for up to three pairs of endings. The values are those of the pair with the highest work of separation less what its two cuts cost in the potential. Band edges are those of the unstrained bulk crystals in HSE06, plus any spin–orbit shift from r²SCAN in VASP, lined up by the atoms' potentials in each slab's middle, and followed to the interface along any field there.", "check_against_measurements": {"summary": "The valence offsets were compared with published measurements on 103 pairs, whatever face was measured, and the conduction offsets on 40, many of them derived from measured gaps. They were 0.91 and 0.93 eV off (root mean square). Half of the valence offsets were within 0.38 eV, but 19 missed by over 1 eV, and the worst by 3.9 eV. Sorted afterwards, those with a face that is said to be made neutral by a partly filled plane, or with a warning of a field, did no better than predicting no change, and those with a gap of over 6 eV were about 1.2 eV off. The work and the dipole are unchecked. About a fifth of the library was added after this comparison: most of its magnets, ordered alloys and semimetals, every crystal of over 24 atoms, and those with Pr, Nd or a noble gas.", "properties": {"valence offset": {"bar": "missed, with a mean error in a change of 0.92 eV, against a bar of 0.35 and 1.76 for predicting no change", "least_change_taken_as_resolved": "0.95 eV"}, "conduction offset": {"bar": "missed, with a mean error in a change of 0.70 eV, against a bar of 0.35 and 1.42 for predicting no change", "least_change_taken_as_resolved": "0.95 eV"}}}, "warnings": ["Spin–orbit coupling may close or invert Ge₂As₂Te₅'s gap, which these edges don't allow for, so they may be out by a few tenths of an eV.", "Nothing tests whether the two crystals would react, or whether this interface could be grown. Other faces, endings or oxygen contents can give very different values."], "substrate": {"formula": "WS2", "space_group": "P6_3/mmc", "lattice_lengths_A": [3.167, 3.167, 12.419], "face": "(0001)", "cells_in_the_ending": 1, "outer_planes_before_relaxing": "S, W at 1.6 Å", "hse06_gap_eV": 1.5, "spin_orbit_coupling_included": true, "bare_ionisation_energy_eV": 5.46, "bare_electron_affinity_eV": 3.95}, "film": {"formula": "Ge2As2Te5", "space_group": "P-3m1", "lattice_lengths_A": [4.111, 4.111, 16.885], "face": "(0001)", "cells_in_the_ending": 1, "outer_planes_before_relaxing": "Te, As at 1.5 Å", "hse06_gap_eV": 0.45, "spin_orbit_coupling_included": true, "bare_ionisation_energy_eV": 4.92, "bare_electron_affinity_eV": 4.47}, "fit": "4 cells of Ge₂As₂Te₅(0001) on 7 of WS₂(0001), with [1-210] along [5-4-10], in 60.8 Å² and 156 atoms; the film is strained by +1.9% and +1.9% in the plane and −1.6% along its normal", "values": {"valence_offset_eV": 0.48, "conduction_offset_eV": -0.57, "work_of_separation_J_per_m2": 0.28, "shortest_distance_across_A": 3.55, "interface_dipole_eV": -0.05, "alignment": "straddling (type I), with the lower conduction edge in Ge₂As₂Te₅ and the higher valence edge in Ge₂As₂Te₅"}, "standard_errors": {}, "definitions": {"valence_offset_eV": "The film's valence edge less the substrate's.", "conduction_offset_eV": "The film's conduction edge less the substrate's.", "work_of_separation_J_per_m2": "The energy to part the interface into two relaxed slabs, with the film still strained.", "shortest_distance_across_A": "The shortest distance between an atom of the substrate and one of the film.", "interface_dipole_eV": "How far joining raises the film's levels against the substrate's, from where a common vacuum level puts them."}, "search": ["the learned potential PET-MAD, with D3's dispersion, relaxed 32 placings, and has a work of separation of 0.32 J/m² for this one", "WS₂ ends, before relaxing and in one cell of its face, in S, W at 1.6 Å", "Ge₂As₂Te₅ ends, before relaxing and in one cell of its face, in Te, As at 1.5 Å"], "other_endings": [], "bonding": "shortest distance across 3.55 Å (Te–S, the film's atom first); contacts within 1.17 times their covalent radii and 0.7 Å of both atoms' shortest: none", "structure": {"cell_A": [[-1.584, 8.229, 0.0], [-6.335, -5.486, 0.0], [0.0, 0.0, 69.12]], "symbols": "S W S S W S S W S S W S S W S S W S S W S S W S S W S S W S S W S S W S S W S S W S S W S S W S S W S S W S S W S S W S S W S S W S S W S S W S S W S S W S S W S S W S Te As Te Ge Te Ge Te As Te Te As Te Ge Te Ge Te As Te Te As Te Ge Te Ge Te As Te Te As Te Ge Te Ge Te As Te Te As Te Ge Te Ge Te As Te Te As Te Ge Te Ge Te As Te Te As Te Ge Te Ge Te As Te Te As Te Ge Te Ge Te As Te", "substrate_atoms": 84, "positions_from_the_learned_potential_A": [[-3.17, -1.83, 6.94], [-4.75, -0.92, 8.5], [-3.17, -1.83, 10.06], [-4.75, -0.91, 13.12], [-3.17, -1.83, 14.68], [-4.75, -0.91, 16.24], [-3.17, -1.83, 19.32], [-4.75, -0.91, 20.89], [-3.17, -1.83, 22.45], [-4.75, -0.91, 25.5], [-3.17, -1.83, 27.06], [-4.75, -0.92, 28.63], [-4.75, 0.91, 6.94], [-6.34, 1.83, 8.5], [-4.75, 0.91, 10.06], [-6.33, 1.83, 13.12], [-4.75, 0.91, 14.68], [-6.33, 1.83, 16.24], [-4.75, 0.91, 19.32], [-6.33, 1.83, 20.89], [-4.75, 0.91, 22.45], [-6.33, 1.83, 25.5], [-4.75, 0.92, 27.08], [-6.34, 1.83, 28.63], [-1.58, 0.91, 6.94], [-3.17, 1.83, 8.5], [-1.58, 0.91, 10.06], [-3.17, 1.83, 13.12], [-1.58, 0.91, 14.68], [-3.17, 1.83, 16.24], [-1.58, 0.91, 19.32], [-3.17, 1.83, 20.89], [-1.58, 0.91, 22.45], [-3.17, 1.83, 25.5], [-1.58, 0.92, 27.07], [-3.16, 1.83, 28.64], [-3.17, 3.66, 6.94], [-4.75, 4.57, 8.5], [-3.17, 3.66, 10.06], [-4.75, 4.57, 13.12], [-3.17, 3.66, 14.68], [-4.75, 4.57, 16.24], [-3.17, 3.66, 19.32], [-4.75, 4.57, 20.89], [-3.17, 3.66, 22.45], [-4.75, 4.57, 25.5], [-3.16, 3.66, 27.06], [-4.74, 4.57, 28.61], [-6.33, 3.66, 6.94], [-6.34, -3.66, 8.5], [-6.33, 3.66, 10.06], [-6.33, -3.66, 13.12], [-6.33, 3.66, 14.68], [-6.33, -3.66, 16.24], [-6.33, 3.66, 19.32], [-6.33, -3.66, 20.89], [-6.33, 3.66, 22.45], [-6.34, -3.66, 25.5], [-6.34, 3.66, 27.07], [-6.33, -3.66, 28.63], [-6.33, -1.83, 6.94], [-1.58, 4.57, 8.5], [-6.33, -1.83, 10.06], [-1.58, 4.57, 13.12], [-6.33, -1.83, 14.68], [-1.58, 4.57, 16.24], [-6.33, -1.83, 19.32], [-1.58, 4.57, 20.89], [-6.33, -1.83, 22.45], [-1.58, 4.57, 25.5], [-6.33, -1.83, 27.07], [-1.58, 4.59, 28.62], [-1.58, 6.4, 6.94], [-1.58, -0.92, 8.5], [-1.58, 6.4, 10.06], [-1.58, -0.91, 13.12], [-1.58, 6.4, 14.68], [-1.58, -0.91, 16.24], [-1.58, 6.4, 19.32], [-1.58, -0.91, 20.89], [-1.58, 6.4, 22.45], [-1.58, -0.91, 25.5], [-1.58, 6.41, 27.06], [-1.59, -0.92, 28.62], [-6.26, 2.56, 62.18], [-6.97, 0.15, 60.65], [-2.31, 7.6, 58.84], [-6.17, 2.44, 57.17], [-7.07, 0.29, 55.42], [-2.2, 7.47, 53.66], [-6.26, 2.57, 52.01], [-6.92, 0.11, 50.14], [-2.28, 7.57, 48.64], [-6.25, 2.55, 45.58], [-6.96, 0.14, 44.08], [-2.31, 7.6, 42.24], [-6.17, 2.44, 40.55], [-7.07, 0.29, 38.8], [-2.2, 7.47, 37.05], [-6.26, 2.56, 35.4], [-6.9, 0.11, 33.53], [-2.25, 7.6, 32.01], [-2.31, 1.19, 62.18], [-3.01, -1.22, 60.65], [-4.68, 0.74, 58.84], [-2.21, 1.07, 57.17], [-3.11, -1.08, 55.42], [-4.58, 0.61, 53.66], [-2.3, 1.2, 52.01], [-2.96, -1.26, 50.14], [-4.65, 0.71, 48.64], [-2.29, 1.17, 45.58], [-3.0, -1.23, 44.08], [-4.68, 0.74, 42.24], [-2.21, 1.07, 40.55], [-3.11, -1.08, 38.8], [-4.58, 0.61, 37.05], [-2.31, 1.2, 35.39], [-2.93, -1.26, 33.53], [-4.66, 0.72, 32.0], [-5.47, -1.55, 62.18], [-6.18, -3.97, 60.65], [-1.52, 3.49, 58.84], [-5.37, -1.68, 57.17], [-6.28, -3.82, 55.42], [-1.41, 3.36, 53.66], [-5.47, -1.55, 52.01], [-6.12, -4.0, 50.14], [-1.49, 3.45, 48.64], [-5.46, -1.57, 45.58], [-6.17, -3.97, 44.08], [-1.51, 3.48, 42.24], [-5.37, -1.68, 40.55], [-6.28, -3.82, 38.8], [-1.41, 3.36, 37.05], [-5.47, -1.54, 35.38], [-6.11, -4.0, 33.56], [-1.5, 3.43, 32.02], [-3.1, 5.31, 62.18], [-3.8, 2.89, 60.65], [-5.47, 4.86, 58.84], [-3.0, 5.18, 57.17], [-3.9, 3.04, 55.42], [-5.37, 4.73, 53.66], [-3.1, 5.31, 52.01], [-3.75, 2.86, 50.14], [-5.45, 4.82, 48.64], [-3.08, 5.29, 45.58], [-3.79, 2.89, 44.08], [-5.47, 4.85, 42.24], [-3.0, 5.18, 40.55], [-3.9, 3.04, 38.8], [-5.37, 4.73, 37.05], [-3.1, 5.31, 35.39], [-3.73, 2.83, 33.54], [-3.91, -3.37, 32.02]], "relaxed_positions_A": [[-3.17, -1.83, 6.94], [-4.75, -0.92, 8.5], [-3.17, -1.83, 10.06], [-4.75, -0.91, 13.12], [-3.17, -1.83, 14.68], [-4.75, -0.91, 16.24], [-3.17, -1.83, 19.32], [-4.75, -0.91, 20.89], [-3.17, -1.83, 22.45], [-4.75, -0.91, 25.52], [-3.17, -1.83, 27.07], [-4.75, -0.92, 28.65], [-4.75, 0.91, 6.94], [-6.34, 1.83, 8.5], [-4.75, 0.91, 10.06], [-6.33, 1.83, 13.12], [-4.75, 0.91, 14.68], [-6.33, 1.83, 16.24], [-4.75, 0.91, 19.32], [-6.33, 1.83, 20.89], [-4.75, 0.91, 22.45], [-6.33, 1.83, 25.52], [-4.75, 0.91, 27.09], [-6.34, 1.83, 28.65], [-1.58, 0.91, 6.94], [-3.17, 1.83, 8.5], [-1.58, 0.91, 10.06], [-3.17, 1.83, 13.12], [-1.58, 0.91, 14.68], [-3.17, 1.83, 16.24], [-1.58, 0.91, 19.32], [-3.17, 1.83, 20.89], [-1.58, 0.91, 22.45], [-3.17, 1.82, 25.52], [-1.58, 0.91, 27.09], [-3.16, 1.83, 28.65], [-3.17, 3.66, 6.94], [-4.75, 4.57, 8.5], [-3.17, 3.66, 10.06], [-4.75, 4.57, 13.12], [-3.17, 3.66, 14.68], [-4.75, 4.57, 16.24], [-3.17, 3.66, 19.32], [-4.75, 4.57, 20.89], [-3.17, 3.66, 22.45], [-4.75, 4.57, 25.51], [-3.16, 3.66, 27.08], [-4.74, 4.57, 28.63], [-6.33, 3.66, 6.94], [-6.34, -3.66, 8.5], [-6.33, 3.66, 10.06], [-6.33, -3.66, 13.12], [-6.33, 3.66, 14.68], [-6.33, -3.66, 16.24], [-6.33, 3.66, 19.32], [-6.33, -3.66, 20.89], [-6.33, 3.66, 22.45], [-6.33, -3.66, 25.52], [-6.33, 3.66, 27.08], [-6.33, -3.66, 28.65], [-6.33, -1.83, 6.94], [-1.58, 4.57, 8.5], [-6.33, -1.83, 10.06], [-1.58, 4.57, 13.12], [-6.33, -1.83, 14.68], [-1.58, 4.57, 16.24], [-6.33, -1.83, 19.32], [-1.58, 4.57, 20.89], [-6.33, -1.83, 22.45], [-1.58, 4.57, 25.52], [-6.33, -1.83, 27.09], [-1.58, 4.58, 28.64], [-1.58, 6.4, 6.94], [-1.58, -0.92, 8.5], [-1.58, 6.4, 10.06], [-1.58, -0.91, 13.12], [-1.58, 6.4, 14.68], [-1.58, -0.91, 16.24], [-1.58, 6.4, 19.32], [-1.58, -0.91, 20.89], [-1.58, 6.4, 22.45], [-1.58, -0.91, 25.51], [-1.58, 6.4, 27.08], [-1.59, -0.92, 28.63], [-6.26, 2.57, 62.28], [-6.96, 0.15, 60.75], [-2.3, 7.6, 58.94], [-6.16, 2.44, 57.27], [-7.06, 0.3, 55.52], [-2.2, 7.47, 53.76], [-6.26, 2.57, 52.11], [-6.91, 0.12, 50.24], [-2.27, 7.57, 48.74], [-6.24, 2.55, 45.68], [-6.95, 0.15, 44.18], [-2.3, 7.6, 42.34], [-6.16, 2.44, 40.65], [-7.06, 0.3, 38.9], [-2.2, 7.47, 37.15], [-6.27, 2.54, 35.44], [-6.89, 0.15, 33.62], [-2.27, 7.58, 32.1], [-2.3, 1.19, 62.28], [-3.0, -1.22, 60.75], [-4.67, 0.75, 58.94], [-2.2, 1.07, 57.27], [-3.1, -1.08, 55.52], [-4.57, 0.62, 53.76], [-2.3, 1.2, 52.11], [-2.95, -1.25, 50.24], [-4.65, 0.71, 48.74], [-2.28, 1.18, 45.68], [-2.99, -1.23, 44.18], [-4.67, 0.74, 42.34], [-2.2, 1.07, 40.65], [-3.1, -1.08, 38.9], [-4.57, 0.62, 37.15], [-2.31, 1.18, 35.44], [-2.94, -1.24, 33.62], [-4.66, 0.72, 32.08], [-5.46, -1.55, 62.28], [-6.17, -3.96, 60.75], [-1.51, 3.49, 58.94], [-5.37, -1.67, 57.27], [-6.27, -3.82, 55.52], [-1.4, 3.36, 53.76], [-5.46, -1.55, 52.11], [-6.12, -4.0, 50.24], [-1.48, 3.45, 48.74], [-5.45, -1.57, 45.68], [-6.16, -3.97, 44.18], [-1.51, 3.48, 42.34], [-5.37, -1.67, 40.65], [-6.27, -3.82, 38.9], [-1.4, 3.36, 37.15], [-5.47, -1.57, 35.44], [-6.1, -3.97, 33.63], [-1.49, 3.43, 32.1], [-3.09, 5.31, 62.28], [-3.8, 2.89, 60.75], [-5.47, 4.86, 58.94], [-2.99, 5.18, 57.27], [-3.89, 3.04, 55.52], [-5.36, 4.73, 53.76], [-3.09, 5.31, 52.11], [-3.74, 2.86, 50.24], [-5.44, 4.82, 48.74], [-3.07, 5.29, 45.68], [-3.78, 2.89, 44.18], [-5.47, 4.85, 42.34], [-2.99, 5.18, 40.65], [-3.89, 3.04, 38.9], [-5.36, 4.73, 37.15], [-3.1, 5.29, 35.44], [-3.72, 2.86, 33.62], [-3.91, -3.38, 32.09]], "largest_force_eV_per_A": 0.015}, "run_times": ["structure search with the learned potential PET-MAD and D3 (156 atoms): 154 s on 16 vCPUs (AMD EPYC).", "r²SCAN+rVV10 potentials and edges of a bulk crystal in our DFT code, 2 runs (6 to 9 atoms): 7 to 10 s each on 16 vCPUs (AMD EPYC, Intel Xeon).", "HSE06 band edges of a bulk crystal in our DFT code, 2 runs (6 to 9 atoms): 10 to 16 s each on 16 vCPUs (AMD EPYC, Intel Xeon).", "r²SCAN+rVV10 relaxation of a slab in our DFT code, 3 runs (72 to 156 atoms): 34 to 269 s each on 16 vCPUs (AMD EPYC).", "r²SCAN+rVV10 single point of a slab in our DFT code, 3 runs (72 to 156 atoms): 83 to 469 s each on 16 vCPUs (AMD EPYC, Intel Xeon)."]}